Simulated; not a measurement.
{"material": "TiPt8", "structure_type": "space group I4/mmm", "space_group": "I4/mmm (139)", "method": "Plane-wave PAW DFT, on a perfect, fully ordered crystal. r²SCAN, PBEsol and RPBE each relaxed it at 0 K within its space group, and searched its primitive cell for a lower electronic or magnetic state. Each keeps its own lattice. The main method is r²SCAN, whose lattice and moments any further method takes, with no such search. Spin–orbit coupling is left out unless it's named. The values are thermal means at 295 K over the interpolated bands' Fermi surface, of both spins. ρλ is the resistivity times the mean free path if every state has the same path, and at equal specularity and reflection a lower one usually means that walls and grain boundaries cost less. Its mean is that of the mean conductivity. The ballistic conductance is per area of the named plane. Sheets are counted in the double-zone scheme where the space group sticks bands together. A separate HSE06 run did search for a lower state, and the doubts give its result. These values have no lab check of their own.", "conventional_cell_by_method": {"r²SCAN": {"a_A": 8.3549, "c_A": 3.9093}, "PBEsol": {"a_A": 8.3024, "c_A": 3.8902}, "RPBE": {"a_A": 8.4615, "c_A": 3.962}}, "primitive_cell_in_r²SCAN": {"vectors_A": [[-4.1775, 4.1775, 1.9547], [4.1775, -4.1775, 1.9547], [4.1775, 4.1775, -1.9547]], "fractional_sites": [["Ti", 0.0, 0.0, 0.0], ["Pt", 0.3382, 0.3382, 0.6764], ["Pt", 0.6618, 0.6618, 0.3236], ["Pt", 0.3382, 0.6618, 0.0], ["Pt", 0.6618, 0.3382, 0.0], ["Pt", 0.0, 0.329, 0.329], ["Pt", 0.0, 0.671, 0.671], ["Pt", 0.329, 0.0, 0.329], ["Pt", 0.671, 0.0, 0.671]]}, "doubts": ["Some of these results are doubtful; see the notes after them."], "by_method": {"r²SCAN": {"rho_lambda_1e-16_ohm_m2": {"along a": 7.87, "along c": 7.0, "mean": 7.56}, "ballistic_conductance_1e15_S_m2": {"(001)": 1.03, "(100)": 0.958, "(110)": 0.949, "(101)": 1.03, "(111)": 1.02, "mean over all planes": 0.993}, "area_of_both_spins_per_A2": 40.5, "mean_speed_1e5_m_s": 5.49, "states_per_eV_and_atom": 0.958}, "PBEsol": {"rho_lambda_1e-16_ohm_m2": {"along a": 7.65, "along c": 6.83, "mean": 7.36}, "ballistic_conductance_1e15_S_m2": {"(001)": 1.06, "(100)": 0.985, "(110)": 0.979, "(101)": 1.06, "(111)": 1.05, "mean over all planes": 1.02}, "area_of_both_spins_per_A2": 41.6, "mean_speed_1e5_m_s": 5.28, "states_per_eV_and_atom": 0.981}, "RPBE": {"rho_lambda_1e-16_ohm_m2": {"along a": 8.04, "along c": 7.14, "mean": 7.72}, "ballistic_conductance_1e15_S_m2": {"(001)": 1.01, "(100)": 0.938, "(110)": 0.929, "(101)": 1.01, "(111)": 1.0, "mean over all planes": 0.972}, "area_of_both_spins_per_A2": 39.6, "mean_speed_1e5_m_s": 4.98, "states_per_eV_and_atom": 1.08}, "r²SCAN with spin–orbit coupling": {"rho_lambda_1e-16_ohm_m2": {"along a": 9.45, "along c": 7.99, "mean": 8.91}, "ballistic_conductance_1e15_S_m2": {"(001)": 0.892, "(100)": 0.806, "(110)": 0.788, "(101)": 0.883, "(111)": 0.873, "mean over all planes": 0.842}, "area_of_both_spins_per_A2": 34.3, "mean_speed_1e5_m_s": 4.26, "states_per_eV_and_atom": 0.936}, "LAK": {"rho_lambda_1e-16_ohm_m2": {"along a": 7.93, "along c": 7.04, "mean": 7.61}, "ballistic_conductance_1e15_S_m2": {"(001)": 1.02, "(100)": 0.951, "(110)": 0.94, "(101)": 1.02, "(111)": 1.02, "mean over all planes": 0.986}, "area_of_both_spins_per_A2": 40.2, "mean_speed_1e5_m_s": 5.58, "states_per_eV_and_atom": 0.943}, "TASK": {"rho_lambda_1e-16_ohm_m2": {"along a": 7.95, "along c": 7.04, "mean": 7.62}, "ballistic_conductance_1e15_S_m2": {"(001)": 1.02, "(100)": 0.948, "(110)": 0.938, "(101)": 1.02, "(111)": 1.02, "mean over all planes": 0.984}, "area_of_both_spins_per_A2": 40.1, "mean_speed_1e5_m_s": 5.75, "states_per_eV_and_atom": 0.914}, "HSE06": {"rho_lambda_1e-16_ohm_m2": {"along a": 8.16, "along c": 7.16, "mean": 7.79}, "ballistic_conductance_1e15_S_m2": {"(001)": 0.999, "(100)": 0.923, "(110)": 0.911, "(101)": 1.0, "(111)": 0.996, "mean over all planes": 0.962}, "area_of_both_spins_per_A2": 39.2, "mean_speed_1e5_m_s": 6.65, "states_per_eV_and_atom": 0.776}}, "mean_rho_lambda": {"range_across_methods_as_percent_of_their_mean": 20.0, "over_copper's_in_the_same_functional": {"r²SCAN": 1.15, "PBEsol": 1.13, "RPBE": 1.12, "r²SCAN with spin–orbit coupling": 1.35, "LAK": 1.15, "TASK": 1.16, "HSE06": 1.18}}, "sheets_in_r²SCAN_at_0_K_with_at_least_1_percent_of_the_area": [{"copies": 1, "form": "open", "percent_of_the_area": 35.0, "mean_speed_1e5_m_s": 3.81}, {"copies": 1, "form": "open", "percent_of_the_area": 17.0, "mean_speed_1e5_m_s": 4.97}, {"copies": 1, "form": "closed, around electrons", "percent_of_the_area": 8.5, "mean_speed_1e5_m_s": 5.08}, {"copies": 2, "form": "closed, around electrons", "percent_of_the_area": 10.0, "mean_speed_1e5_m_s": 6.8}, {"copies": 1, "form": "closed, around electrons", "percent_of_the_area": 4.0, "mean_speed_1e5_m_s": 8.98}, {"copies": 2, "form": "closed, around electrons", "percent_of_the_area": 6.2, "mean_speed_1e5_m_s": 9.49}, {"copies": 2, "form": "closed, around holes", "percent_of_the_area": 4.8, "mean_speed_1e5_m_s": 5.09}, {"copies": 1, "form": "closed, around electrons", "percent_of_the_area": 2.1, "mean_speed_1e5_m_s": 11.7}, {"copies": 2, "form": "closed, around holes", "percent_of_the_area": 3.8, "mean_speed_1e5_m_s": 9.34}, {"copies": 1, "form": "closed, around holes", "percent_of_the_area": 1.6, "mean_speed_1e5_m_s": 8.49}, {"copies": 2, "form": "closed, around holes", "percent_of_the_area": 2.9, "mean_speed_1e5_m_s": 2.2}, {"copies": 4, "form": "closed, around holes", "percent_of_the_area": 2.3, "mean_speed_1e5_m_s": 3.48}, {"copies": 4, "form": "closed, around holes", "percent_of_the_area": 1.5, "mean_speed_1e5_m_s": 1.57}], "percent_of_the_projected_states_within_0.1_eV_of_the_Fermi_level_in_r²SCAN": {"Ti s": 1, "Ti d": 3, "Pt s": 4, "Pt p": 2, "Pt d": 91}, "notes_on_the_results": {"doubts": ["In HSE06 the program warned of a possible lower state, with a gap or unpaired spins, though true metals can get that warning too. A search of the primitive cell found one 3.6 meV an atom lower, with moments of up to 0.25 µB. All other HSE06 values here are of the higher state. In HSE06 the lower one's mean ρλ is 8.83e-16 Ω m², or 1.13 times the higher one's. Hybrids tend to overstate metals' magnetism, and no finer mesh was tried, so the real crystal may have no such state."]}, "run_times": ["r²SCAN relaxation of the crystal, with a search for lower electronic states, in the DFT code (9 atoms): 953 s on 32 vCPUs (AMD EPYC 9755).", "PBEsol relaxation of the crystal, with a search for lower electronic states, in the DFT code (9 atoms): 432 s on 32 vCPUs (Intel Xeon).", "RPBE relaxation of the crystal, with a search for lower electronic states, in the DFT code (9 atoms): 397 s on 32 vCPUs (Intel Xeon).", "r²SCAN Fermi surface, in the DFT code (9 atoms): 129 s on 16 vCPUs (Intel Xeon Platinum 8375C).", "PBEsol Fermi surface, in the DFT code (9 atoms): 57 s on 16 vCPUs (Intel Xeon).", "RPBE Fermi surface, in the DFT code (9 atoms): 34 s on 16 vCPUs (Intel Xeon 6975P-C).", "r²SCAN with spin–orbit coupling Fermi surface, in the DFT code (9 atoms): 236 s on 16 vCPUs (Intel Xeon 6975P-C).", "LAK Fermi surface, in the DFT code (9 atoms): 33 s on 16 vCPUs (AMD EPYC).", "TASK Fermi surface, in the DFT code (9 atoms): 59 s on 16 vCPUs (Intel Xeon 6975P-C).", "HSE06 Fermi surface, in the DFT code (9 atoms): 187 s on 16 vCPUs (Intel Xeon 6975P-C).", "HSE06 Fermi surface after a search for lower electronic states, in the DFT code (9 atoms): 2,651 s on 16 vCPUs (Intel Xeon Platinum 8124M)."]}